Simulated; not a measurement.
{"formula": "Sr8Al3", "space_group": "P-1", "property": "magnetic ground state among collinear orders", "method": {"name": "r²SCAN", "program": "dft", "known_error": "On metals with no moment on V to Ni or in an f shell in our tests, it told rightly whether a magnet has a net moment or is an antiferromagnet in 4 of 7, gave moments to 7 of 18 that have no magnetic order, and made weak magnets' moments several times too large. Its competing phases and elements may have used any of our builds. Put on one zero, their energies agreed within 0.13 meV per atom in nine of ten, but about one magnetic run in fifty ended in another state."}, "notes": ["The moments are spins alone, and a site's is that within a sphere whose radius is about 0.4 of its atom's shortest bond.", "A label such as Sr3 counts that element's sites, in the structure's order."], "caution": "Some of these results are doubtful; see the notes after them.", "structure": {"cell": {"a": 10.168, "b": 10.207, "c": 10.291, "alpha": 98.98, "beta": 100.98, "gamma": 119.86}, "sites": [["Sr", "2i", 0.0322, 0.6999, 0.1476], ["Sr", "2i", 0.0501, 0.7155, 0.7968], ["Sr", "2i", 0.1716, 0.1211, 0.3893], ["Sr", "2i", 0.2017, 0.4923, 0.6095], ["Sr", "2i", 0.2756, 0.1514, 0.8009], ["Sr", "2i", 0.377, 0.4012, 0.1511], ["Sr", "2i", 0.4173, 0.7662, 0.3963], ["Sr", "2i", 0.4655, 0.0613, 0.17], ["Al", "1a", 0, 0, 0], ["Al", "1h", 0.5, 0.5, 0.5], ["Al", "2i", 0.1773, 0.8411, 0.5278], ["Al", "2i", 0.3272, 0.665, 0]], "relaxed_in": "r²SCAN", "starting_structure": "a guess, made by putting other elements into another crystal's structure, and relaxing or resizing it with learned potentials"}, "values": {"magnetic_order": "antiferromagnetic", "kind_of_order_is_decided_in_this_method": true, "net_moment_μB_per_formula_unit": 0.0, "site_moments_μB": {"Sr3": [0.04, -0.04], "Sr4": [0.04, -0.04], "Sr7": [0.04, -0.04], "Sr8": [0.04, -0.04], "Al2": [0.2, -0.2], "Al3": [0.09, -0.09]}, "list_of_orders": [{"order": "the ground state's order (spins opposed in none of the Al2–Al2 pairs at 10.17 Å, none at 10.21 Å and all at 10.29 Å)", "energy_meV_per_magnetic_atom": -22}, {"order": "spins opposed in all of the Al2–Al2 pairs at 10.17 Å, all at 10.21 Å and all at 10.29 Å", "energy_meV_per_magnetic_atom": -10.5}, {"order": "spins opposed in all of the Al2–Al2 pairs at 10.17 Å, none at 10.21 Å and none at 10.29 Å", "energy_meV_per_magnetic_atom": -7.6}, {"order": "spins opposed in none of the Al2–Al2 pairs at 10.17 Å, all at 10.21 Å and none at 10.29 Å", "energy_meV_per_magnetic_atom": -7.3}, {"order": "parallel spins", "energy_meV_per_magnetic_atom": 0}]}, "ground_state": {"method": "r²SCAN", "program": "dft", "energy_above_hull_meV_per_atom": 30}, "notes_on_the_results": {"notes": ["By their coarse meshes of k-points, the list's energies can be several meV off.", "Spins are parallel out to 10.21 Å, and opposed in all of the Al2–Al2 pairs at 10.29 Å and in all at 11.72 Å. The spins form alternating (001) layers, 9.7 Å apart. DFT often gives a metal weak moments that the real one lacks, so this one's may not be real.", "This is the lowest state found from nine collinear starts. The list's distances and energies, per magnetic atom, are from rougher runs with fewer k-points, on the structure relaxed from parallel spins. With the full k-points, and relaxed only where that promised a gain, this state lies 20 meV per magnetic atom below parallel spins. Relaxing this order promised next to no gain, so its structure is the one to which the parallel start relaxed. The list leaves out further states, from −2.6 up. The atoms that count as magnetic here are 1/6 of the Al."]}}